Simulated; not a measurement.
{"subject": "Diffusion of Mg along the Σ13 (320)[001] symmetric tilt boundary of Cu (fcc)", "series": ["Solutes and the host's own atoms diffusing along the Σ13 (320)[001] symmetric tilt boundary of Cu (fcc), in which the moving element changes", "Diffusion of Mg along grain boundaries of Cu (fcc), in which the boundary changes", "Diffusion of Mg along the Σ13 (320)[001] symmetric tilt boundary of metals, in which the host changes"], "method": "Plane-wave PAW r²SCAN, at a cutoff of 450 eV, with no spin–orbit coupling, zero-point energy, tunnelling or entropy. The periodic cell has 150 sites and one defect, 8.4 Å from its images. Its size is fixed, as are the atoms at its second boundary, 12.6 Å away. The perfect crystal's cell has 108 sites, and meshes that are about as dense. A learned potential proposed the defect's forms and the hops between them, some of several atoms at once, within about 4.5 Å of the boundary. An optimiser of ours then relaxed on r²SCAN's forces the forms that might be lowest, and the forms and saddles of the lowest routes, aiming at 0.03 eV/Å, on 6 k-points and with a Gaussian smearing of 0.25 eV. Those runs had no spin. It passed by those of the host's hops that the potential, corrected by the case's DFT results, put about 0.3 eV or more under their route's top. Hops in which atoms pass from site to site in a ring round the cell were left out. Each relaxed hop was traced from end to end, in steps that move no atom by more than about 1 Å, so a short one may have no points but its ends and its top. No frequencies were calculated. Each energy is a single point on 35 k-points, with a search for lower electronic states, extrapolated from a smearing of 0.15 eV. There the program solves a few k-points and interpolates to the rest, and the search's trials take a coarser mesh. The other methods are such single points on r²SCAN's deciding structures, on 35 k-points, scaled to their own volume of Cu: PBEsol (360 eV, lengths × 0.9964) and RPBE (360 eV, lengths × 1.0269). Lengths, charges and moments are r²SCAN's. A route is a chain of hops that carries Mg on without end, at least partly along the named direction, and its migration barrier is its highest point over that defect's lowest form. A guest and its vacancy or extra atom travel together, within about half the cell's width, so routes on which they part are left out. Each activation energy counts from the lowest state in its own cell, so where the boundary binds the mover it can have a higher one than the crystal and still carry more. An activation energy adds the cost of forming that defect from the lowest state of Mg in the same cell, with the host's atoms taken from or given to the perfect crystal.", "known_errors": "In random cases without a gap, a second search, twice as hard and on another potential, changed the easiest direction's value by 0.03 eV on average (2% of the mean value), and by over 0.1 eV in 4 of 32, and the other direction's by 0.02 eV on average (1% of the mean value), and by over 0.1 eV in 3 of 32. In tests, mostly of metals' grain boundaries, a new search in a cell of about twice the area changed the easiest direction's value by 0.15 eV on average (8% of the mean value), and by over 0.1 eV in 7 of 12, and the other direction's by 0.13 eV on average (6% of the mean value), and by over 0.1 eV in 3 of 11. One ordered boundary or interface at 0 K isn't a real one, which is more disordered and has many routes.", "lab_check": "This sort missed its lab check, of activation energies in metals. Differences between guests in one metal were off by 0.41 eV, or 148% of their measured size. Differences between metals' self-diffusion were off by 0.50 eV, or 54% of their measured size. Most guests' measurements are of the triple product, which includes segregation, and were compared with the route's top over the guest in the perfect crystal. The median of three of our higher-energy boundaries stood for a polycrystal. Each was taken in its easiest direction, though a real polycrystal needs the harder ones too.", "clean_boundary": {"method": "r²SCAN", "crystal": "fcc", "sigma": 13, "disorientation_deg": 22.62, "energy_J_m2": 0.842, "excess_volume_A": 0.23, "work_of_separation_J_m2": 3.01, "roomiest_hole_radius_A": 1.97, "roomiest_hole_radius_in_the_bulk_A": 1.79, "repeat_in_coincidence_cells": 1, "found_by": "A search of 3,648 trials on interatomic potentials, ranked by the learned PET-MAD, varied the grains' slide, the boundary's number of atoms and its repeat, at the crystal's composition. r²SCAN relaxed the lowest candidates, and this is the lowest of those that ended soundly, or the simplest that ties with it. Another form lies within 3% of its energy."}, "doubts": ["Some of these results are doubtful; see the notes after them."], "in_the_perfect_crystal": [{"defect": "Mg on a site", "searched": {"PET-MAD": {"starts": 5, "forms": 1}, "r²SCAN": {"forms": 1}}, "forms": [{"form": "A", "Mg": {"neighbours_A": {"Cu": [2.58, 2.58, 2.58, 2.58, 2.58, 2.58, 2.58, 2.58, 2.58, 2.58, 2.58, 2.58]}, "next_atom_beyond_those_A": 3.57, "Voronoi_volume_A3": 12.2, "from_the_nearest_Cu_site_A": 0.0, "Bader_charge_e": 1.59}, "over_the_lowest_form_eV": {"r²SCAN": 0.0}}], "lowest_form_over_the_lowest_state_of_Mg_here_eV": {"r²SCAN": 0.0, "PBEsol": 0.0, "RPBE": 0.0}}, {"defect": "Mg in place of Cu, with one Cu vacancy", "searched": {"PET-MAD": {"starts": 20, "forms": 6, "paths": 9}, "r²SCAN": {"forms": 2, "paths": 2, "further_tops_looked_at": 1}}, "forms": [{"form": "A", "Mg": {"neighbours_A": {"Cu": [2.53, 2.53, 2.53, 2.53, 2.57, 2.57, 2.66, 2.66, 2.66, 2.66, 2.74]}, "next_atom_beyond_those_A": 3.36, "Voronoi_volume_A3": 13.7, "from_the_nearest_Cu_site_A": 0.22, "Bader_charge_e": 1.58}, "emptiest_Cu_site_before_it_was_emptied": {"neighbours_A": {"Cu": [2.53, 2.53, 2.53, 2.53, 2.53, 2.53, 2.53, 2.53, 2.53, 2.53, 2.53, 2.53]}, "next_atom_beyond_those_A": 3.58, "Voronoi_volume_A3": 11.4}, "nearest_atom_to_that_site_now_A": 2.31, "Mg_to_that_A": 2.31, "over_the_lowest_form_eV": {"r²SCAN": 0.0}}, {"form": "B", "Mg": {"neighbours_A": {"Cu": [2.57, 2.58, 2.58, 2.58, 2.58, 2.58, 2.58, 2.59, 2.59, 2.59, 2.59, 2.59]}, "next_atom_beyond_those_A": 3.55, "Voronoi_volume_A3": 12.2, "from_the_nearest_Cu_site_A": 0.02, "Bader_charge_e": 1.59}, "emptiest_Cu_site_before_it_was_emptied": {"neighbours_A": {"Cu": [2.53, 2.53, 2.53, 2.53, 2.53, 2.53, 2.53, 2.53, 2.53, 2.53, 2.53, 2.53]}, "next_atom_beyond_those_A": 3.58, "Voronoi_volume_A3": 11.4}, "nearest_atom_to_that_site_now_A": 2.46, "Mg_to_that_A": 4.36, "over_the_lowest_form_eV": {"r²SCAN": 0.14}}], "lowest_form_over_the_lowest_state_of_Mg_here_eV": {"r²SCAN": 1.02, "PBEsol": 1.09, "RPBE": 0.89}, "main_hops": [{"hop": 1, "between_forms": ["A", "A"], "atoms_that_move_A": [["Mg", 2.08]], "Mg_at_the_top": {"neighbours_A": {"Cu": [2.42, 2.42, 2.42, 2.42, 2.77, 2.77, 2.77, 2.77]}, "next_atom_beyond_those_A": 3.29, "Voronoi_volume_A3": 15.1, "Bader_charge_e": 1.58}, "top_over_its_two_ends_eV": {"r²SCAN": [0.35, 0.35]}, "top_over_the_lowest_form_eV": {"r²SCAN": 0.35}}, {"hop": 2, "between_forms": ["A", "B"], "atoms_that_move_A": [["Cu", 2.44]], "Cu_at_the_top": {"neighbours_A": {"Cu": [2.33, 2.34, 2.34, 2.34]}, "next_atom_beyond_those_A": 2.7, "Voronoi_volume_A3": 14.4, "Bader_charge_e": 0.04}, "top_over_its_two_ends_eV": {"r²SCAN": [0.77, 0.63]}, "top_over_the_lowest_form_eV": {"r²SCAN": 0.77}}], "lowest_route_in_any_direction": {"hops_in_a_repeat": 7, "repeat_A": 2.53, "highest_hop": 2, "migration_barrier_eV": {"r²SCAN": 0.77, "PBEsol": 0.79, "RPBE": 0.66}}}, {"defect": "Mg as an interstitial, or on a site beside an interstitial Cu atom", "not_calculated": "The learned potential put this defect's forms, and any routes that it found, over 1 eV above another's."}], "at_the_boundary": [{"defect": "Mg on a site", "searched": {"PET-MAD": {"starts": 26, "forms": 10}, "r²SCAN": {"forms": 1}}, "forms": [{"form": "A", "Mg": {"height_A": 0.0, "neighbours_A": {"Cu": [2.71, 2.71, 2.71, 2.71, 2.71, 2.71, 2.73, 2.73, 2.74, 2.74, 2.75, 2.82, 2.82]}, "next_atom_beyond_those_A": 3.52, "Voronoi_volume_A3": 14.4, "from_the_nearest_Cu_site_A": 0.03, "Bader_charge_e": 1.59}, "over_the_lowest_form_eV": {"r²SCAN": 0.0}}], "lowest_form_over_the_lowest_state_of_Mg_here_eV": {"r²SCAN": 0.0, "PBEsol": 0.0, "RPBE": 0.0}}, {"defect": "Mg in place of Cu, with one Cu vacancy", "searched": {"PET-MAD": {"starts": 207, "forms": 149, "paths": 227}, "r²SCAN": {"forms": 16, "paths": 15, "further_tops_looked_at": 3}}, "forms": [{"form": "A", "Mg": {"height_A": 1.27, "neighbours_A": {"Cu": [2.51, 2.6, 2.65, 2.72, 2.72, 2.74, 2.77, 2.79, 2.87, 2.88, 2.96, 3.01, 3.04, 3.07, 3.21]}, "next_atom_beyond_those_A": 3.73, "Voronoi_volume_A3": 14.7, "from_the_nearest_Cu_site_A": 0.57, "Bader_charge_e": 1.59}, "emptiest_Cu_site_before_it_was_emptied": {"height_A": 1.13, "neighbours_A": {"Cu": [2.27, 2.36, 2.41, 2.41, 2.45, 2.45, 2.51, 2.51, 2.53, 2.68]}, "next_atom_beyond_those_A": 3.32, "Voronoi_volume_A3": 11.3}, "nearest_atom_to_that_site_now_A": 1.88, "Mg_to_that_A": 2.0, "over_the_lowest_form_eV": {"r²SCAN": 0.0}}, {"form": "B", "Mg": {"height_A": 0.0, "neighbours_A": {"Cu": [2.52, 2.52, 2.59, 2.75, 2.75, 2.75, 2.75, 2.9, 2.9, 3.11, 3.11, 3.11, 3.11]}, "next_atom_beyond_those_A": 3.3, "Voronoi_volume_A3": 15.2, "from_the_nearest_Cu_site_A": 1.13, "Bader_charge_e": 1.58}, "emptiest_Cu_site_before_it_was_emptied": {"height_A": 1.13, "neighbours_A": {"Cu": [2.27, 2.36, 2.41, 2.41, 2.45, 2.45, 2.51, 2.51, 2.53, 2.68]}, "next_atom_beyond_those_A": 3.32, "Voronoi_volume_A3": 11.3}, "nearest_atom_to_that_site_now_A": 1.14, "Mg_to_that_A": 1.14, "over_the_lowest_form_eV": {"r²SCAN": 0.09}}, {"form": "C", "Mg": {"height_A": 0.88, "neighbours_A": {"Cu": [2.35, 2.47, 2.51, 2.52, 2.57, 2.59, 2.62, 2.64, 2.67, 2.7]}, "next_atom_beyond_those_A": 3.07, "Voronoi_volume_A3": 12.8, "from_the_nearest_Cu_site_A": 0.39, "Bader_charge_e": 1.57}, "emptiest_Cu_site_before_it_was_emptied": {"height_A": 1.13, "neighbours_A": {"Cu": [2.27, 2.36, 2.41, 2.41, 2.45, 2.45, 2.51, 2.51, 2.53, 2.68]}, "next_atom_beyond_those_A": 3.32, "Voronoi_volume_A3": 11.3}, "nearest_atom_to_that_site_now_A": 1.79, "Mg_to_that_A": 4.07, "over_the_lowest_form_eV": {"r²SCAN": 0.91}}, {"form": "D", "Mg": {"height_A": 1.15, "neighbours_A": {"Cu": [2.35, 2.41, 2.45, 2.52, 2.56, 2.59, 2.62, 2.65, 2.65, 2.77, 2.92]}, "next_atom_beyond_those_A": 3.53, "Voronoi_volume_A3": 12.5, "from_the_nearest_Cu_site_A": 0.26, "Bader_charge_e": 1.56}, "emptiest_Cu_site_before_it_was_emptied": {"height_A": 1.13, "neighbours_A": {"Cu": [2.27, 2.36, 2.41, 2.41, 2.45, 2.45, 2.51, 2.51, 2.53, 2.68]}, "next_atom_beyond_those_A": 3.32, "Voronoi_volume_A3": 11.3}, "nearest_atom_to_that_site_now_A": 1.74, "Mg_to_that_A": 3.52, "host_atoms_well_off_their_sites": 1, "over_the_lowest_form_eV": {"r²SCAN": 0.99}}, {"form": "E", "Mg": {"height_A": 4.01, "neighbours_A": {"Cu": [2.5, 2.5, 2.56, 2.59, 2.6, 2.62, 2.62, 2.65, 2.75, 2.78, 2.78, 3.0]}, "next_atom_beyond_those_A": 3.22, "Voronoi_volume_A3": 13.2, "from_the_nearest_Cu_site_A": 0.28, "Bader_charge_e": 1.59}, "emptiest_Cu_site_before_it_was_emptied": {"height_A": 2.45, "neighbours_A": {"Cu": [2.45, 2.45, 2.46, 2.46, 2.47, 2.49, 2.51, 2.55, 2.55, 2.62, 2.62, 2.62]}, "next_atom_beyond_those_A": 3.44, "Voronoi_volume_A3": 11.3}, "nearest_atom_to_that_site_now_A": 1.66, "Mg_to_that_A": 4.21, "host_atoms_well_off_their_sites": 4, "over_the_lowest_form_eV": {"r²SCAN": 1.07}}, {"form": "F", "Mg": {"height_A": 2.68, "neighbours_A": {"Cu": [2.54, 2.55, 2.6, 2.65, 2.74, 2.74, 2.76, 2.76, 2.84, 2.86, 2.92, 2.97, 3.13]}, "next_atom_beyond_those_A": 3.63, "Voronoi_volume_A3": 15.3, "from_the_nearest_Cu_site_A": 0.49, "Bader_charge_e": 1.58}, "emptiest_Cu_site_before_it_was_emptied": {"height_A": 4.28, "neighbours_A": {"Cu": [2.46, 2.46, 2.49, 2.51, 2.51, 2.52, 2.56, 2.56, 2.56, 2.58, 2.58, 2.59]}, "next_atom_beyond_those_A": 3.51, "Voronoi_volume_A3": 11.5}, "nearest_atom_to_that_site_now_A": 2.24, "Mg_to_that_A": 2.24, "host_atoms_well_off_their_sites": 1, "over_the_lowest_form_eV": {"r²SCAN": 1.24}}], "lowest_form_over_the_lowest_state_of_Mg_here_eV": {"r²SCAN": 0.19, "PBEsol": 0.17, "RPBE": 0.15}, "main_hops": [{"hop": 1, "between_forms": ["A", "D"], "atoms_that_move_A": [["Cu", 1.91], ["Mg", 1.8]], "Mg_at_the_top": {"height_A": 1.19, "neighbours_A": {"Cu": [2.39, 2.42, 2.5, 2.53, 2.55, 2.56, 2.59, 2.77, 2.9, 2.97, 3.02]}, "next_atom_beyond_those_A": 3.33, "Voronoi_volume_A3": 13.5, "Bader_charge_e": 1.56}, "top_over_its_two_ends_eV": {"r²SCAN": [1.06, 0.07]}, "top_over_the_lowest_form_eV": {"r²SCAN": 1.06}}, {"hop": 2, "between_forms": ["C", "D"], "atoms_that_move_A": [["Cu", 1.33], ["Cu", 0.84]], "Cu_at_the_top": {"height_A": 0.1, "neighbours_A": {"Cu": [2.39, 2.41, 2.5, 2.53, 2.58, 2.59, 2.64, 2.88, 2.92, 2.98]}, "next_atom_beyond_those_A": 3.1, "Voronoi_volume_A3": 13.7, "Bader_charge_e": 0.05}, "top_over_its_two_ends_eV": {"r²SCAN": [0.16, 0.08]}, "top_over_the_lowest_form_eV": {"r²SCAN": 1.07}}, {"hop": 3, "between_forms": ["B", "C"], "atoms_that_move_A": [["Cu", 2.43], ["Cu", 2.03], ["Mg", 0.91]], "Mg_at_the_top": {"height_A": 0.74, "neighbours_A": {"Cu": [2.42, 2.49, 2.56, 2.58, 2.6, 2.6, 2.63, 2.66, 2.73, 2.75, 2.84, 3.0, 3.13]}, "next_atom_beyond_those_A": 3.48, "Voronoi_volume_A3": 13.1, "Bader_charge_e": 1.58}, "top_over_its_two_ends_eV": {"r²SCAN": [1.08, 0.26]}, "top_over_the_lowest_form_eV": {"r²SCAN": 1.17}}, {"hop": 4, "between_forms": ["one that isn't listed", "one that isn't listed"], "atoms_that_move_A": [["Cu", 2.14], ["Mg", 1.98], ["Cu", 1.04], ["Cu", 1.02], ["Cu", 0.97], ["Cu", 0.93]], "Mg_at_the_top": {"height_A": 2.71, "neighbours_A": {"Cu": [2.51, 2.52, 2.52, 2.59, 2.6, 2.61, 2.65, 2.78, 2.82, 2.85, 2.91, 2.92, 3.21]}, "next_atom_beyond_those_A": 3.59, "Voronoi_volume_A3": 14.1, "Bader_charge_e": 1.58}, "top_over_the_lowest_form_eV": {"r²SCAN": 1.53}}, {"hop": 5, "between_forms": ["E", "F"], "atoms_that_move_A": [["Cu", 2.71], ["Mg", 2.03], ["Cu", 0.82]], "Mg_at_the_top": {"height_A": 3.23, "neighbours_A": {"Cu": [2.4, 2.54, 2.63, 2.7, 2.72, 2.72, 2.79, 2.85, 3.04, 3.08]}, "next_atom_beyond_those_A": 3.09, "Voronoi_volume_A3": 15.9, "Bader_charge_e": 1.59}, "top_over_its_two_ends_eV": {"r²SCAN": [0.5, 0.33]}, "top_over_the_lowest_form_eV": {"r²SCAN": 1.57}}], "lowest_route_along_[001]": {"hops_in_a_repeat": 8, "repeat_A": {"[001]": 3.58, "[2-30]": 0.0}, "highest_hop": 3, "migration_barrier_eV": {"r²SCAN": 1.17, "PBEsol": 1.18, "RPBE": 0.98}}, "lowest_route_along_[2-30]": {"hops_in_a_repeat": 14, "repeat_A": {"[001]": 1.79, "[2-30]": 6.45}, "highest_hop": 5, "migration_barrier_eV": {"r²SCAN": 1.57, "PBEsol": 1.65, "RPBE": 1.38}}}, {"defect": "Mg as an interstitial, or on a site beside an interstitial Cu atom", "searched": {"PET-MAD": {"starts": 144, "forms": 69, "paths": 358}, "r²SCAN": {"forms": 18, "paths": 12, "further_tops_looked_at": 9}}, "forms": [{"form": "A", "Mg": {"height_A": 0.0, "neighbours_A": {"Cu": [2.72, 2.72, 2.72, 2.72, 2.73, 2.73, 2.73, 2.73, 2.76, 2.76, 2.82, 2.88, 2.88, 3.23, 3.24]}, "next_atom_beyond_those_A": 3.93, "Voronoi_volume_A3": 14.6, "from_the_nearest_Cu_site_A": 0.09, "Bader_charge_e": 1.6}, "Cu_atom_farthest_off_a_site": {"height_A": 0.0, "neighbours_A": {"Cu": [2.24, 2.24, 2.41, 2.41, 2.5, 2.5, 2.5, 2.5, 2.6, 2.72, 2.72]}, "next_atom_beyond_those_A": 3.45, "Voronoi_volume_A3": 10.9, "from_the_nearest_Cu_site_A": 1.75}, "Mg_to_that_A": 5.41, "host_atoms_well_off_their_sites": 1, "over_the_lowest_form_eV": {"r²SCAN": 0.0}}, {"form": "B", "Mg": {"height_A": 0.0, "neighbours_A": {"Cu": [2.48, 2.59, 2.59, 2.68, 2.69, 2.69, 2.74, 2.74, 2.79, 2.79, 2.88, 2.88, 3.13, 3.13, 3.27]}, "next_atom_beyond_those_A": 3.84, "Voronoi_volume_A3": 14.0, "from_the_nearest_Cu_site_A": 0.24, "Bader_charge_e": 1.59}, "Cu_atom_farthest_off_a_site": {"height_A": 0.0, "neighbours_A": {"Cu": [2.24, 2.24, 2.38, 2.39, 2.41, 2.46, 2.46, 2.46], "Mg": [2.48]}, "next_atom_beyond_those_A": 3.04, "Voronoi_volume_A3": 10.8, "from_the_nearest_Cu_site_A": 1.8}, "Mg_to_that_A": 2.48, "host_atoms_well_off_their_sites": 1, "over_the_lowest_form_eV": {"r²SCAN": 0.27}}, {"form": "C", "Mg": {"height_A": 0.0, "neighbours_A": {"Cu": [2.54, 2.54, 2.57, 2.57, 2.58, 2.58, 2.62, 2.63, 2.65, 2.65, 2.69]}, "next_atom_beyond_those_A": 3.34, "Voronoi_volume_A3": 13.1, "from_the_nearest_Cu_site_A": 0.09, "Bader_charge_e": 1.58}, "Cu_atom_farthest_off_a_site": {"height_A": 0.0, "neighbours_A": {"Cu": [2.25, 2.25, 2.4, 2.41, 2.5, 2.5, 2.5, 2.5, 2.64, 2.69, 2.69]}, "next_atom_beyond_those_A": 3.49, "Voronoi_volume_A3": 10.9, "from_the_nearest_Cu_site_A": 1.74}, "Mg_to_that_A": 4.07, "host_atoms_well_off_their_sites": 1, "over_the_lowest_form_eV": {"r²SCAN": 0.71}}, {"form": "D", "Mg": {"height_A": 1.13, "neighbours_A": {"Cu": [2.39, 2.47, 2.47, 2.51, 2.56, 2.61, 2.61, 2.62, 2.64, 2.67, 2.69]}, "next_atom_beyond_those_A": 3.18, "Voronoi_volume_A3": 12.5, "from_the_nearest_Cu_site_A": 0.16, "Bader_charge_e": 1.57}, "Cu_atom_farthest_off_a_site": {"height_A": 0.02, "neighbours_A": {"Cu": [2.24, 2.27, 2.38, 2.41, 2.49, 2.5, 2.55, 2.64, 2.7, 2.71], "Mg": [2.56]}, "next_atom_beyond_those_A": 3.47, "Voronoi_volume_A3": 11.1, "from_the_nearest_Cu_site_A": 1.72}, "Mg_to_that_A": 2.56, "host_atoms_well_off_their_sites": 1, "over_the_lowest_form_eV": {"r²SCAN": 0.96}}, {"form": "E", "Mg": {"height_A": 0.0, "neighbours_A": {"Cu": [2.31, 2.31, 2.48, 2.48, 2.61, 2.61, 2.61, 2.61, 2.66, 2.67, 2.74]}, "next_atom_beyond_those_A": 3.54, "Voronoi_volume_A3": 11.9, "from_the_nearest_Cu_site_A": 1.74, "Bader_charge_e": 1.56}, "over_the_lowest_form_eV": {"r²SCAN": 1.18}}], "lowest_form_over_the_lowest_state_of_Mg_here_eV": {"r²SCAN": 0.18, "PBEsol": 0.18, "RPBE": 0.16}, "main_hops": [{"hop": 1, "between_forms": ["E", "B"], "atoms_that_move_A": [["Cu", 1.92], ["Mg", 1.82]], "Mg_at_the_top": {"height_A": 0.0, "neighbours_A": {"Cu": [2.36, 2.36, 2.44, 2.53, 2.53, 2.58, 2.58, 2.6]}, "next_atom_beyond_those_A": 3.17, "Voronoi_volume_A3": 13.1, "Bader_charge_e": 1.56}, "top_over_its_two_ends_eV": {"r²SCAN": [0.19, 1.1]}, "top_over_the_lowest_form_eV": {"r²SCAN": 1.36}}, {"hop": 2, "between_forms": ["C", "D"], "atoms_that_move_A": [["Cu", 2.59], ["Cu", 2.56], ["Mg", 2.55], ["Cu", 1.73]], "Mg_at_the_top": {"height_A": 0.32, "neighbours_A": {"Cu": [2.36, 2.45, 2.56, 2.57, 2.66, 2.7, 2.81, 2.82, 2.88]}, "next_atom_beyond_those_A": 3.02, "Voronoi_volume_A3": 14.8, "Bader_charge_e": 1.57}, "top_over_its_two_ends_eV": {"r²SCAN": [1.25, 1.0]}, "top_over_the_lowest_form_eV": {"r²SCAN": 1.96}}], "lowest_route_along_[001]": {"hops_in_a_repeat": 3, "repeat_A": {"[001]": 3.58, "[2-30]": 0.0}, "highest_hop": 1, "migration_barrier_eV": {"r²SCAN": 1.36, "PBEsol": 1.38, "RPBE": 1.18}}, "lowest_route_along_[2-30]": {"highest_hop": 2, "migration_barrier_eV": {"r²SCAN": 1.96, "PBEsol": 2.0, "RPBE": 1.7}}}], "result": {"in the perfect crystal": {"carried_in_r²SCAN_by": "Mg in place of Cu, with one Cu vacancy", "activation_energy_eV": {"r²SCAN": 1.79, "PBEsol": 1.88, "RPBE": 1.54}}, "along [001]": {"carried_in_r²SCAN_by": "Mg in place of Cu, with one Cu vacancy", "activation_energy_eV": {"r²SCAN": 1.36, "PBEsol": 1.35, "RPBE": 1.13}}, "along [2-30]": {"carried_in_r²SCAN_by": "Mg in place of Cu, with one Cu vacancy", "activation_energy_eV": {"r²SCAN": 1.76, "PBEsol": 1.82, "RPBE": 1.53}}, "segregation_energy_eV_negative_if_bound": {"r²SCAN": -0.72, "PBEsol": -0.75, "RPBE": -0.62}, "easiest_top_over_the_lowest_state_in_the_perfect_crystal_eV": {"r²SCAN": 0.63, "PBEsol": 0.6, "RPBE": 0.51}, "easiest_direction_less_the_perfect_crystal_eV": {"r²SCAN": -0.43, "PBEsol": -0.53, "RPBE": -0.41}, "agreement": "The methods agree on the sign. In r²SCAN, PBEsol and RPBE the activation energy is lower along the boundary. They span 0.12 eV, or 23% of the largest.", "with_the_segregation_energy_counted": {"about": "That difference plus the segregation energy is the change in the activation energy of the flux of Mg, while it's dilute and in equilibrium with the perfect crystal. A strongly bound one soon fills its sites, and then gains less.", "easiest_direction_less_the_perfect_crystal_eV": {"r²SCAN": -1.15, "PBEsol": -1.28, "RPBE": -1.03}, "agreement": "The methods agree on the sign. In r²SCAN, PBEsol and RPBE that flux has a lower activation energy along the boundary. They span 0.25 eV, or 20% of the largest."}, "log10_rates": {"about": "The common logarithm of (kT/h) exp(−E/kT), per second, with that activation energy as E. The prefactor is assumed, and entropies and correlation are left out, so it may be off by a few powers of ten.", "at_100_C": {"easiest direction": {"r²SCAN": -5.5, "PBEsol": -5.3, "RPBE": -2.4, "spread": 3.1}, "perfect crystal": {"r²SCAN": -11.3, "PBEsol": -12.5, "RPBE": -7.9, "spread": 4.6}}, "at_400_C": {"easiest direction": {"r²SCAN": 3.0, "PBEsol": 3.0, "RPBE": 4.7, "spread": 1.7}, "perfect crystal": {"r²SCAN": -0.3, "PBEsol": -0.9, "RPBE": 1.6, "spread": 2.5}}}}, "structures": {"of": "Mg in place of Cu, with one Cu vacancy, at the boundary, relaxed in r²SCAN", "cell_A": [[5.3635, 6.4461, 0.0], [-5.3635, 6.4461, 0.0], [0.0, 0.0, 25.2424]], "boundary_at_z_A": 12.62, "symbols": "Cu Cu Cu Cu Cu Cu Cu Cu Cu Cu Cu Cu Cu Cu Cu Cu Cu Cu Cu Cu Cu Cu Cu Cu Cu Cu Cu Cu Cu Cu Cu Cu Cu Cu Cu Cu Cu Cu Cu Cu Cu Cu Cu Cu Cu Cu Cu Cu Cu Cu Cu Cu Cu Cu Cu Cu Cu Cu Cu Cu Cu Cu Cu Cu Cu Cu Cu Cu Cu Cu Cu Cu Cu Cu Cu Cu Cu Cu Cu Cu Cu Cu Cu Cu Cu Cu Cu Cu Cu Cu Cu Cu Cu Cu Cu Cu Cu Cu Cu Cu Cu Cu Cu Cu Cu Cu Cu Cu Cu Cu Cu Cu Cu Cu Cu Cu Cu Cu Cu Cu Cu Cu Cu Cu Cu Cu Cu Cu Cu Cu Cu Cu Cu Cu Cu Cu Cu Cu Cu Cu Cu Cu Cu Cu Cu Cu Cu Cu Mg", "lowest_form_A": [[-0.0, 8.95, 0.0], [1.79, 12.72, 0.0], [-0.0, 11.37, 1.13], [1.79, 7.45, 1.27], [1.79, 9.88, 1.74], [1.79, 9.88, 23.51], [1.79, 7.45, 23.97], [-0.0, 11.37, 24.11], [1.79, 2.5, 0.0], [3.58, 6.27, 0.0], [1.79, 4.93, 1.13], [3.58, 1.01, 1.27], [3.58, 3.43, 1.74], [3.58, 3.43, 23.51], [3.58, 1.01, 23.97], [1.79, 4.93, 24.11], [3.58, 8.95, 0.0], [5.36, 12.72, 0.0], [3.58, 11.37, 1.13], [5.36, 7.45, 1.27], [5.36, 9.88, 1.74], [5.36, 9.88, 23.51], [5.36, 7.45, 23.97], [3.58, 11.37, 24.11], [1.79, 12.39, 2.46], [0.0, 8.43, 2.72], [0.01, 10.85, 3.44], [1.79, 6.92, 3.82], [1.79, 9.37, 4.3], [1.79, 11.85, 4.89], [0.01, 7.89, 5.28], [0.02, 10.34, 5.87], [-1.77, 6.38, 6.33], [1.79, 8.86, 6.81], [1.79, 11.32, 7.37], [0.02, 7.36, 7.76], [0.04, 9.83, 8.38], [-0.02, 12.29, 8.8], [1.79, 8.33, 9.31], [1.78, 10.82, 9.92], [0.04, 6.76, 10.15], [-0.01, 11.93, 11.36], [1.79, 8.15, 13.38], [0.02, 6.62, 12.56], [1.79, 10.69, 12.81], [-0.04, 12.04, 13.91], [0.04, 9.6, 14.33], [0.05, 7.09, 14.98], [1.79, 11.06, 15.36], [1.79, 8.59, 15.91], [-0.02, 12.52, 16.41], [0.01, 10.04, 16.88], [0.02, 7.55, 17.45], [1.79, 11.51, 17.87], [1.79, 9.02, 18.42], [-1.78, 6.53, 18.91], [0.0, 10.48, 19.36], [0.01, 8.01, 19.95], [1.79, 11.96, 20.34], [1.79, 9.46, 20.93], [1.79, 7.0, 21.42], [0.0, 10.91, 21.79], [0.0, 8.47, 22.51], [1.79, 12.42, 22.79], [3.58, 5.94, 2.46], [1.79, 1.99, 2.72], [1.79, 4.4, 3.45], [3.58, 0.48, 3.83], [3.58, 2.93, 4.29], [3.58, 5.4, 4.89], [1.79, 1.45, 5.26], [1.78, 3.89, 5.88], [-0.01, -0.06, 6.31], [3.59, 2.42, 6.77], [3.58, 4.84, 7.37], [1.79, 0.92, 7.72], [1.79, 3.38, 8.38], [1.81, 5.81, 8.81], [3.6, 1.93, 9.17], [3.64, 4.35, 9.94], [1.73, 0.44, 10.14], [1.88, 2.96, 10.98], [1.81, 5.42, 11.34], [3.56, 1.29, 11.4], [1.74, 0.31, 12.62], [3.54, 4.11, 12.68], [3.61, 1.7, 13.64], [1.79, 5.58, 13.88], [1.78, 3.12, 14.34], [1.8, 0.65, 15.04], [3.57, 4.56, 15.34], [3.6, 2.13, 16.0], [1.78, 6.04, 16.41], [1.78, 3.57, 16.88], [1.79, 1.1, 17.47], [3.57, 5.04, 17.86], [3.59, 2.57, 18.44], [-0.01, 0.08, 18.91], [1.79, 4.02, 19.36], [1.79, 1.56, 19.96], [3.57, 5.5, 20.34], [3.58, 3.01, 20.94], [3.58, 0.56, 21.41], [1.79, 4.46, 21.79], [1.79, 2.03, 22.51], [3.58, 5.97, 22.79], [5.36, 12.38, 2.46], [3.57, 8.43, 2.72], [3.57, 10.85, 3.45], [5.36, 6.93, 3.82], [5.36, 9.37, 4.29], [5.36, 11.84, 4.9], [3.56, 7.89, 5.27], [3.57, 10.34, 5.88], [1.78, 6.36, 6.32], [5.35, 8.87, 6.76], [5.35, 11.29, 7.42], [3.55, 7.35, 7.74], [3.54, 9.82, 8.41], [3.56, 12.29, 8.83], [5.35, 8.35, 9.12], [5.31, 10.68, 10.01], [3.55, 6.89, 10.18], [3.19, 9.21, 11.33], [3.54, 11.75, 11.37], [5.32, 8.08, 11.42], [3.56, 6.73, 12.56], [5.38, 10.45, 12.64], [5.33, 8.1, 13.7], [3.59, 12.07, 13.91], [3.54, 9.6, 14.3], [3.52, 7.08, 15.0], [5.36, 11.01, 15.32], [5.34, 8.58, 16.02], [3.6, 12.51, 16.41], [3.56, 10.04, 16.87], [3.55, 7.55, 17.45], [5.36, 11.48, 17.86], [5.35, 9.01, 18.45], [1.78, 6.52, 18.91], [3.57, 10.48, 19.36], [3.57, 8.01, 19.95], [5.36, 11.95, 20.34], [5.36, 9.46, 20.94], [5.36, 7.0, 21.41], [3.57, 10.91, 21.79], [3.57, 8.47, 22.51], [5.36, 12.42, 22.79], [0.22, 9.21, 11.35]], "top_of_the_easiest_route_A": [[0.0, 8.95, 0.0], [1.79, 12.72, 0.0], [0.0, 11.37, 1.13], [1.79, 7.45, 1.27], [1.79, 9.88, 1.74], [1.79, 9.88, 23.51], [1.79, 7.45, 23.97], [0.0, 11.37, 24.11], [1.79, 2.5, 0.0], [3.58, 6.27, 0.0], [1.79, 4.93, 1.13], [3.58, 1.01, 1.27], [3.58, 3.43, 1.74], [3.58, 3.43, 23.51], [3.58, 1.01, 23.97], [1.79, 4.93, 24.11], [3.58, 8.95, 0.0], [5.36, 12.72, 0.0], [3.58, 11.37, 1.13], [5.36, 7.45, 1.27], [5.36, 9.88, 1.74], [5.36, 9.88, 23.51], [5.36, 7.45, 23.97], [3.58, 11.37, 24.11], [1.79, 12.41, 2.46], [0.0, 8.46, 2.73], [-0.0, 10.89, 3.45], [1.79, 6.98, 3.83], [1.79, 9.43, 4.3], [1.8, 11.92, 4.89], [-0.0, 7.97, 5.3], [-0.0, 10.44, 5.87], [-1.77, 6.48, 6.33], [1.79, 8.97, 6.8], [1.8, 11.44, 7.36], [-0.01, 7.49, 7.8], [-0.01, 9.98, 8.32], [0.01, 12.46, 8.81], [1.76, 8.51, 9.28], [1.77, 10.96, 9.85], [-0.02, 6.98, 10.26], [-0.04, 9.59, 10.79], [0.02, 12.04, 11.3], [0.03, 6.17, 12.61], [1.66, 10.65, 12.48], [0.09, 9.38, 14.12], [0.1, 11.96, 13.92], [1.55, 7.25, 14.13], [1.78, 10.81, 15.36], [1.78, 8.45, 16.06], [0.06, 12.34, 16.46], [-0.0, 9.9, 16.88], [-0.04, 7.41, 17.38], [1.81, 11.34, 17.89], [1.77, 8.9, 18.47], [-1.76, 6.42, 18.92], [-0.01, 10.4, 19.36], [-0.0, 7.93, 19.94], [1.8, 11.88, 20.35], [1.78, 9.4, 20.94], [1.78, 6.95, 21.4], [-0.01, 10.88, 21.79], [0.0, 8.45, 22.52], [1.79, 12.4, 22.78], [3.57, 5.96, 2.46], [1.79, 2.02, 2.73], [1.79, 4.44, 3.45], [3.58, 0.53, 3.83], [3.58, 2.98, 4.32], [3.57, 5.48, 4.89], [1.8, 1.52, 5.29], [1.8, 3.98, 5.89], [0.01, 0.04, 6.33], [3.58, 2.52, 6.83], [3.57, 5.01, 7.36], [1.82, 1.04, 7.79], [1.82, 3.51, 8.41], [1.78, 6.0, 8.84], [3.6, 2.04, 9.37], [3.58, 4.54, 9.84], [1.84, 0.59, 10.24], [1.96, 2.97, 11.12], [1.91, 5.45, 11.33], [3.9, 1.59, 12.07], [1.85, 0.36, 12.65], [3.83, 4.11, 12.52], [4.61, 0.67, 14.63], [1.85, 4.93, 13.79], [2.42, 2.56, 13.86], [1.9, 0.45, 15.08], [3.67, 4.39, 15.28], [3.5, 2.08, 16.07], [1.68, 5.9, 16.27], [1.75, 3.51, 16.83], [1.83, 0.96, 17.52], [3.54, 4.94, 17.81], [3.58, 2.48, 18.47], [0.0, -0.02, 18.92], [1.79, 3.94, 19.36], [1.8, 1.48, 19.98], [3.56, 5.44, 20.32], [3.58, 2.95, 20.95], [3.59, 0.5, 21.42], [1.79, 4.42, 21.8], [1.79, 2.0, 22.52], [3.57, 5.95, 22.78], [5.37, 12.4, 2.46], [3.58, 8.46, 2.73], [3.58, 10.89, 3.45], [5.37, 6.98, 3.83], [5.37, 9.43, 4.31], [5.37, 11.91, 4.9], [3.58, 7.97, 5.29], [3.59, 10.43, 5.88], [1.78, 6.48, 6.34], [5.38, 8.96, 6.81], [5.38, 11.42, 7.4], [3.57, 7.5, 7.78], [3.59, 9.96, 8.36], [3.59, 12.42, 8.81], [5.38, 8.51, 9.24], [5.43, 10.92, 9.98], [3.54, 7.03, 10.24], [3.55, 9.53, 10.86], [3.52, 11.96, 11.29], [5.33, 8.02, 11.56], [3.61, 6.64, 12.74], [5.27, 10.23, 12.59], [5.46, 8.1, 13.86], [3.44, 11.66, 13.8], [3.23, 9.18, 14.01], [3.67, 6.91, 15.15], [5.28, 10.71, 15.18], [5.41, 8.38, 16.15], [3.6, 12.29, 16.42], [3.6, 9.86, 16.87], [3.55, 7.41, 17.52], [5.36, 11.35, 17.84], [5.37, 8.91, 18.5], [1.74, 6.42, 18.86], [3.58, 10.37, 19.38], [3.56, 7.92, 19.98], [5.37, 11.87, 20.35], [5.37, 9.39, 20.96], [5.36, 6.95, 21.42], [3.57, 10.86, 21.8], [3.57, 8.45, 22.52], [5.37, 12.39, 22.78], [1.66, 8.13, 11.88]]}, "notes_on_the_results": {"doubts": ["For Mg as an interstitial, or on a site beside an interstitial Cu atom, at the boundary: its highest hop along [2-30] moves 4 atoms at once, by 9.4 Å in all, in a cell only 8.4 Å wide, so its barrier may depend on that width."]}, "run_times": ["search for forms and paths on the learned potential PET-MAD, 27 runs (107 to 151 atoms): 2 to 4,138 s each on 8 vCPUs (AMD EPYC, AMD EPYC 9755, Intel Xeon).", "search for forms and paths on the learned potential PET-MAD, 4 runs (149 to 151 atoms): 35 to 3,759 s each on 16 vCPUs (AMD EPYC, AMD EPYC 9755).", "force constants on the learned potential PET-MAD, from which DFT's optimiser starts, 22 runs (149 to 151 atoms): 44 to 450 s each on 8 vCPUs (AMD EPYC, AMD EPYC 9755, Intel Xeon).", "r²SCAN relaxations of forms, paths and saddles in the DFT code, 30 runs (149 to 151 atoms): 9 to 150 s each on one H100.", "r²SCAN single point, with a search for lower electronic states, in the DFT code, 24 runs (107 to 151 atoms): 37 to 74 s each on one H100.", "PBEsol stresses of the perfect crystal, for its lattice, in the DFT code (1 atoms): 4 s on 16 vCPUs (AMD EPYC).", "PBEsol single point, with a search for lower electronic states, in the DFT code, 8 runs (149 to 151 atoms): 23 to 30 s each on one H100.", "RPBE stresses of the perfect crystal, for its lattice, in the DFT code (1 atoms): 5 s on 16 vCPUs (AMD EPYC).", "RPBE single point, with a search for lower electronic states, in the DFT code, 8 runs (149 to 151 atoms): 24 to 36 s each on one H100.", "r²SCAN single point, with a search for lower electronic states, in the DFT code (150 atoms): 49 s on one H200.", "PBEsol single point, with a search for lower electronic states, in the DFT code (150 atoms): 27 s on one H200.", "RPBE single point, with a search for lower electronic states, in the DFT code (150 atoms): 25 s on one H200.", "r²SCAN relaxations of forms, paths and saddles in the DFT code, 5 runs (107 to 108 atoms): 139 to 314 s each on 8 vCPUs (AMD EPYC, AMD EPYC 9755, Intel Xeon).", "PBEsol single point, with a search for lower electronic states, in the DFT code, 4 runs (107 to 108 atoms): 311 to 747 s each on 8 vCPUs (AMD EPYC, AMD EPYC 9755).", "RPBE single point, with a search for lower electronic states, in the DFT code, 4 runs (107 to 108 atoms): 339 to 674 s each on 8 vCPUs (AMD EPYC, AMD EPYC 9755).", "r²SCAN single point, with a search for lower electronic states, in the DFT code (108 atoms): 371 s on 16 vCPUs (AMD EPYC)."]}